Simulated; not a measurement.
{"formula": "Ra2PbF6", "space_group": "Immm", "property": "electric field gradients and quadrupole couplings", "method": {"name": "r²SCAN", "program": "dft", "known_error": "In our tests on 74 crystals, 83 quadrupole couplings of various elements lay typically 10% from the measured ones, and within 25% four times in five, though small ones can be far off."}, "notes": ["The gradients are for atoms at rest. Vzz is the tensor's principal value of largest size. A site's number counts its element's sites in the structure's order.", "Spin–orbit coupling is left out, which can move the gradients at and beside Pb. In our tests it moved some heavy elements' by next to nothing, and Bi's in Bi₂Se₃ by over half.", "We haven't compared a gradient at Ra and Pb with measurement, so the known error doesn't cover it.", "The remaining notes are on the crystal's structure and ground state.", "Nearly all the compounds of Ra from which the hull is built are copies of like elements' compounds, so a missing competing phase is likelier than usual.", "Without spin–orbit coupling, the gap in r²SCAN of a halide of Tl or Pb is typically about 10% too narrow.", "With spin–orbit coupling a gap in r²SCAN is usually too narrow, so it needn't be nearer the real one than the gap without."], "structure": {"cell": {"a": 4.418, "b": 6.243, "c": 13.159}, "sites": [["Ra", "4i", 0, 0, 0.3358], ["Pb", "2a", 0, 0, 0], ["F", "4h", 0, 0.2696, 0.5], ["F", "8l", 0, 0.2406, 0.159]], "relaxed_in": "r²SCAN", "starting_structure": "a guess, made by putting other elements into another crystal's structure, with its cell estimated from like compounds, by learned potentials and a fit to DFT's volumes"}, "values": {"sites": {"Ra": {"Vzz_1e21_V_per_m2": -4.67, "asymmetry": 0.03}, "Pb": {"Vzz_1e21_V_per_m2": -2.68, "asymmetry": 0.21}, "F1": {"Vzz_1e21_V_per_m2": 2.19, "asymmetry": 0.77, "Vzz_axis": "along a"}, "F2": {"Vzz_1e21_V_per_m2": 1.95, "asymmetry": 0.12, "Vzz_axis": "towards a neighbouring Pb"}}}, "ground_state": {"method": "r²SCAN", "program": "dft", "energy_above_hull_meV_per_atom": 13, "magnetic_order": "none"}, "notes_on_the_results": {"notes": ["By Löwdin's projections, F1's p orbital along the axis of Vzz holds 1.86 electrons, and the two across it 1.89 each on average; F2's p orbital along the axis of Vzz holds 1.86 electrons, and the two across it 1.89 each on average. These counts move charge from anions to cations, so they compare only between sites with like neighbours, and to about 0.03 electron. In our tests an imbalance of under 0.2 electron followed the gradient poorly."]}, "run_times": {"this_property": ["r²SCAN single point with electric field gradients (9 atoms, 192 k-points): 19 s on 4 vCPUs (Intel Xeon).", "r²SCAN single point (9 atoms, 192 k-points): 15 s on 4 vCPUs (Intel Xeon).", "Together these used 2.3 vCPU-minutes."]}}